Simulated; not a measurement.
{"material": "I4₁/amd Mo₂N(001) on P4₂/mmc PtS(101)", "family": "metals on semiconductors and insulators", "design": {"substrate": "PtS", "film": "Mo2N", "fit": 1}, "method": "One abrupt interface between two stoichiometric slabs in vacuum, at 0 K, with the film strained to the substrate. Indices are on the axes of each space group's standard setting. Each crystal was relaxed beforehand in r²SCAN+rVV10 in VASP. The learned potential PET-MAD ranked its faces and endings, and with D3 chose the arrangement, and but for magnetic metals and some other magnets set the film's thinning and inner displacements and each slab's far face, which DFT holds as they are. r²SCAN+rVV10 in our DFT code (PAW, 480 eV, dipole correction) relaxed up to 6 Å on each side of the interface, and the same atoms of each slab alone, for up to three pairs of endings. The values are those of the pair with the highest work of separation less the cost of its two cuts, which is the potential's less what the bare slabs gain in DFT. Band edges are those of the unstrained bulk crystals in HSE06, plus any spin–orbit shift from r²SCAN in VASP, lined up by the atoms' potentials in each slab's middle, and followed to the interface along any field there.", "check_against_measurements": {"summary": "The barriers were compared with published measurements on 249 pairs, whatever face was measured and with a pair's two barriers related by its measured gap, and were 0.45 eV off for electrons and 0.53 for holes (root mean square), with the largest misses on wide gaps. Their differences between two substrates under one metal beat predicting none, though for electrons only narrowly without the gaps of over 5 eV, but those between two metals on one substrate didn't: they were 0.44 eV off against 0.38, though 70% of those measured at 0.2 eV or more had the right sign. The works were compared with those of 62 pairs, mostly from liquid drops on ceramics or glass and then raised by 28% (the median by which the solid metals' calculated surface energies exceed their liquids' measured surface tensions), and were 0.76 J/m² too high on average, most of all on nitrides, SiC and diamond, and their differences were worse than predicting none (1.04 against 0.54 J/m²). The dipole is unchecked. Where two metals' barriers were calculated to differ by 0.65 eV or more, the measured difference was typically a third of that, so a ranking of metals is the calculation's, and may not hold in real contacts. The 25 electron barriers that were calculated at 0.6 eV or less, with 1.5 eV or more for holes, were 0.5 eV too low on average. About a fifth of the library was added after this comparison: most of its magnets, ordered alloys and semimetals, every crystal of over 24 atoms, and those with Pr, Nd or a noble gas. Eleven electron barriers with those metals, seven of them Cr's, were then 0.77 eV off, or 0.43 without Cr on BN, which was 2.2 eV too low. Three more were stopped unfinished.", "properties": {"electron barrier": {"bar": "missed, with an error in a change of substrate of 0.63 eV, against a bar of 0.40 and 1.31 for predicting no change", "least_change_taken_as_resolved": "0.65 eV"}, "hole barrier": {"bar": "missed, with an error in a change of substrate of 0.80 eV, against a bar of 0.40 and 1.71 for predicting no change", "least_change_taken_as_resolved": "0.8 eV"}}, "failed": {"a barrier's change between two metals on one substrate": "an error of 0.44 eV, against a bar of 0.40 and 0.38 for predicting no change", "work of separation": "an error in a change of 1.04 J/m², against a bar of 0.45 and 0.54 for predicting no change"}}, "known_limit": "Against measurements of liquid metals on crystals with a gap, this method's works of separation did worse than predicting no change. They are those of ideal, clean faces, and can be many times the measured ones, above all on diamond, SiC and nitrides.", "warnings": ["Nothing tests how far the two crystals would react in time, or whether this interface could be grown. Other faces, endings or oxygen contents can give very different values."], "caution": "Some of these results are doubtful; see the notes after them.", "substrate": {"formula": "PtS", "space_group": "P4_2/mmc", "lattice_lengths_A": [3.476, 3.476, 6.121], "face": "(101)", "cells_in_the_ending": 1, "outer_planes_before_relaxing": "S, Pt₂ at 0.8 Å, S at 1.5 Å", "on_the_relaxed_bare_face": "each element's outermost atom lies at a depth of 0.0 Å for S and 0.8 Å for Pt", "hse06_gap_eV": 1.57, "r2scan_rvv10_gap_without_spin_orbit_coupling_eV": 0.8, "spin_orbit_coupling_included": true, "bare_ionisation_energy_eV": 6.04, "bare_electron_affinity_eV": 4.47}, "film": {"formula": "Mo2N", "space_group": "I4_1/amd", "lattice_lengths_A": [4.255, 4.255, 7.913], "face": "(001)", "cells_in_the_ending": 1, "outer_planes_before_relaxing": "Mo₂N, Mo₂N at 2.1 Å", "on_the_relaxed_bare_face": "each element's outermost atom lies at a depth of 0.0 Å for N and 0.2 Å for Mo", "note": "The lattice lengths are the unstrained crystal's, and the bare levels the strained film's.", "bare_work_function_eV": 3.59}, "fit": "5 cells of Mo₂N(001) on 4 of PtS(101), with [2-10] along [1-2-1], in 97.9 Å² and 218 atoms; the film is strained by +4.6% and +3.3% in the plane and −3.5% along its normal", "values": {"electron_barrier_eV": 0.93, "hole_barrier_eV": 0.63, "work_of_separation_J_per_m2": 2.5, "shortest_distance_across_A": 2.37, "interface_dipole_eV": -1.81}, "standard_errors": {}, "definitions": {"electron_barrier_eV": "The substrate's conduction edge less the Fermi level.", "hole_barrier_eV": "The Fermi level less the substrate's valence edge.", "work_of_separation_J_per_m2": "The energy to part the interface into two relaxed slabs, with the film still strained.", "shortest_distance_across_A": "The shortest distance between an atom of the substrate and one of the film.", "interface_dipole_eV": "How far joining raises the film's levels against the substrate's, from where a common vacuum level puts them."}, "search": ["the learned potential PET-MAD, with D3's dispersion, relaxed 32 placings, and has a work of separation of 2.72 J/m² for this one", "PtS ends, before relaxing and in one cell of its face, in S, Pt₂ at 0.8 Å, S at 1.5 Å", "Mo₂N ends, before relaxing and in one cell of its face, in Mo₂N, Mo₂N at 2.1 Å"], "other_endings": [], "bonding": "shortest distance across 2.37 Å (Mo–S, the film's atom first); contacts within 1.17 times their covalent radii and 0.7 Å of both atoms' shortest: Mo–S 5.1 per nm² at 2.37–3.00 Å, Mo–Pt 13.3 per nm² at 2.60–3.25 Å", "structure": {"cell_A": [[6.953, 7.04, 0.0], [-6.953, 7.04, 0.0], [0.0, 0.0, 48.0]], "symbols": "S Pt Pt S S Pt Pt S S Pt Pt S S Pt Pt S S Pt Pt S S Pt Pt S S Pt Pt S S Pt Pt S S Pt Pt S S Pt Pt S S Pt Pt S S Pt Pt S S Pt Pt S S Pt Pt S S Pt Pt S S Pt Pt S S Pt Pt S S Pt Pt S S Pt Pt S S Pt Pt S S Pt Pt S S Pt Pt S S Pt Pt S S Pt Pt S S Pt Pt S S Pt Pt S S Pt Pt S S Pt Pt S S Pt Pt S S Pt Pt S S Pt Pt S S Pt Pt S Mo N Mo Mo N Mo Mo N Mo Mo N Mo Mo N Mo Mo N Mo Mo N Mo Mo N Mo Mo N Mo Mo N Mo Mo N Mo Mo N Mo Mo N Mo Mo N Mo Mo N Mo Mo N Mo Mo N Mo Mo N Mo Mo N Mo Mo N Mo Mo N Mo Mo N Mo Mo N Mo Mo N Mo Mo N Mo Mo N Mo Mo N Mo Mo N Mo Mo N Mo Mo N Mo", "substrate_atoms": 128, "positions_from_the_learned_potential_A": [[-3.48, 10.49, 6.94], [-1.74, 9.18, 7.73], [3.48, 5.55, 7.74], [-3.48, 7.8, 8.39], [3.48, 5.12, 9.95], [-1.74, 10.82, 10.66], [-3.48, 7.31, 10.67], [-3.47, 9.49, 11.42], [3.48, 6.83, 12.93], [5.21, 5.5, 13.69], [-3.48, 9.01, 13.69], [3.48, 4.16, 14.44], [-3.48, 8.54, 15.95], [-1.74, 7.21, 16.71], [3.48, 3.69, 16.71], [3.48, 5.88, 17.46], [-3.48, 10.26, 18.98], [-1.74, 8.93, 19.73], [3.48, 5.41, 19.73], [-3.48, 7.6, 20.49], [3.48, 4.94, 22.0], [-1.74, 10.65, 22.75], [-3.48, 7.13, 22.75], [-3.48, 9.31, 23.51], [3.48, 6.62, 24.99], [5.23, 5.32, 25.73], [-3.48, 8.92, 25.79], [3.49, 4.04, 26.5], [-3.5, 8.5, 28.07], [-1.73, 7.07, 28.56], [-4.0, 9.9, 29.89], [3.47, 5.29, 29.25], [-0.0, 3.45, 6.94], [1.74, 2.14, 7.73], [0.0, 5.55, 7.74], [0.0, 0.76, 8.39], [0.0, 5.12, 9.95], [1.74, 3.78, 10.66], [0.0, 0.27, 10.67], [0.0, 2.45, 11.42], [-0.0, 6.83, 12.93], [1.74, 5.5, 13.69], [-0.0, 1.98, 13.69], [0.0, 4.16, 14.44], [-0.0, 1.5, 15.95], [-5.21, 7.21, 16.71], [-0.0, 3.69, 16.71], [0.0, 5.88, 17.46], [0.0, 3.22, 18.98], [1.74, 1.89, 19.73], [0.0, 5.41, 19.73], [0.0, 0.56, 20.49], [-0.0, 4.94, 22.0], [1.74, 3.61, 22.75], [0.0, 0.09, 22.75], [-0.0, 2.28, 23.51], [-0.01, 6.64, 25.01], [1.74, 5.31, 25.75], [-0.01, 1.8, 25.77], [-0.0, 3.98, 26.5], [-0.08, 1.26, 28.03], [-5.18, 6.98, 28.57], [-0.31, 3.4, 28.87], [-0.13, 5.63, 29.31], [-0.0, 10.49, 6.94], [1.74, 9.18, 7.73], [0.0, 12.59, 7.74], [0.0, 7.8, 8.39], [0.0, 12.16, 9.95], [1.74, 10.82, 10.66], [0.0, 7.31, 10.67], [0.0, 9.49, 11.42], [-0.0, 13.87, 12.93], [-5.21, 5.5, 13.69], [0.0, 9.01, 13.69], [-0.0, 11.2, 14.44], [-0.0, 8.54, 15.95], [1.74, 7.21, 16.71], [-0.0, 10.73, 16.71], [-0.0, 12.92, 17.46], [-0.0, 10.26, 18.98], [1.74, 8.93, 19.73], [-0.0, 12.45, 19.73], [-0.0, 7.6, 20.49], [-0.0, 11.98, 22.0], [1.74, 10.65, 22.75], [0.0, 7.13, 22.75], [-0.0, 9.31, 23.51], [0.02, 13.7, 25.01], [-5.2, 5.33, 25.76], [0.04, 8.82, 25.76], [0.02, 11.01, 26.45], [0.12, 8.33, 28.02], [1.77, 6.83, 28.64], [0.28, 10.44, 28.81], [0.15, 12.6, 29.29], [3.48, 10.49, 6.94], [-1.74, 2.14, 7.73], [-3.47, 5.55, 7.74], [3.48, 7.8, 8.39], [-3.47, 5.12, 9.95], [-1.74, 3.78, 10.66], [3.48, 7.31, 10.67], [3.48, 9.49, 11.42], [-3.48, 6.83, 12.93], [-1.74, 5.5, 13.69], [3.48, 9.01, 13.69], [-3.48, 4.16, 14.44], [3.48, 8.54, 15.95], [5.21, 7.21, 16.71], [-3.48, 3.69, 16.71], [-3.48, 5.88, 17.46], [3.48, 10.26, 18.98], [-1.74, 1.89, 19.73], [-3.48, 5.41, 19.73], [3.48, 7.6, 20.49], [-3.48, 4.94, 22.0], [-1.74, 3.61, 22.75], [3.48, 7.13, 22.75], [3.48, 9.31, 23.51], [-3.47, 6.69, 25.03], [-1.74, 5.31, 25.74], [3.47, 8.78, 25.75], [-3.48, 3.93, 26.43], [3.54, 8.19, 28.01], [5.24, 6.74, 28.6], [-3.27, 3.39, 28.69], [-3.43, 5.59, 29.07], [1.59, 5.53, 40.84], [2.06, 7.69, 41.06], [-4.16, 9.77, 40.71], [-0.63, 6.26, 39.13], [1.37, 5.52, 38.9], [0.67, 3.43, 38.96], [0.04, 8.34, 37.22], [-0.69, 6.18, 37.07], [1.44, 5.55, 36.88], [2.11, 7.64, 35.39], [0.07, 8.46, 35.19], [3.54, 4.88, 35.03], [1.43, 5.58, 33.5], [2.14, 7.75, 33.39], [-4.14, 9.67, 33.08], [-0.54, 6.21, 31.59], [1.47, 5.62, 31.51], [0.68, 3.07, 31.33], [-1.19, 11.16, 40.84], [-0.72, 13.32, 41.06], [0.01, 8.36, 40.71], [3.54, 4.85, 39.13], [-1.41, 11.15, 38.9], [-2.11, 9.06, 38.96], [4.21, 6.93, 37.22], [3.49, 4.78, 37.07], [-1.35, 11.18, 36.88], [-0.66, 13.26, 35.39], [4.24, 7.04, 35.21], [0.75, 10.53, 35.03], [-1.32, 11.23, 33.39], [-0.63, 13.42, 33.39], [0.09, 8.44, 33.1], [3.51, 4.99, 31.6], [-1.4, 11.17, 31.38], [-2.08, 8.72, 31.37], [0.2, 1.3, 40.84], [0.67, 3.46, 41.06], [1.4, 12.59, 40.71], [4.94, 9.07, 39.13], [-0.02, 1.29, 38.9], [-0.72, 13.28, 38.96], [-1.35, 4.11, 37.22], [4.88, 9.0, 37.07], [0.05, 1.32, 36.88], [0.72, 3.42, 35.34], [-1.34, 4.22, 35.17], [-4.82, 7.69, 35.01], [0.04, 1.37, 33.28], [0.75, 3.53, 33.29], [1.42, 12.52, 33.08], [-2.04, 2.18, 31.29], [-0.05, 1.17, 31.21], [-0.73, 13.2, 31.4], [-2.58, 6.93, 40.84], [-2.11, 9.09, 41.06], [-1.38, 4.14, 40.71], [-4.8, 7.66, 39.13], [-2.8, 6.92, 38.9], [-3.5, 4.84, 38.96], [-4.13, 9.74, 37.22], [-4.86, 7.59, 37.07], [-2.74, 6.95, 36.88], [-2.05, 9.06, 35.35], [-4.11, 9.85, 35.16], [-0.66, 6.3, 35.04], [-2.77, 7.02, 33.39], [-2.01, 9.2, 33.3], [-1.39, 4.06, 33.07], [-4.88, 7.63, 31.45], [-2.82, 6.8, 31.4], [-3.4, 4.71, 31.27], [2.98, 9.75, 40.84], [-3.5, 4.87, 41.06], [4.19, 6.96, 40.71], [0.76, 10.48, 39.13], [2.76, 9.74, 38.9], [2.06, 7.65, 38.96], [1.43, 12.56, 37.22], [0.71, 10.41, 37.07], [2.83, 9.77, 36.88], [-3.45, 4.82, 35.37], [-5.49, 5.64, 35.17], [-2.04, 2.07, 35.03], [2.81, 9.78, 33.21], [-3.44, 4.89, 33.33], [4.22, 7.05, 33.14], [0.61, 10.47, 31.44], [2.76, 9.68, 31.13], [2.2, 7.69, 31.4]], "relaxed_positions_A": [[-3.48, 10.49, 6.94], [-1.74, 9.18, 7.73], [3.48, 5.55, 7.74], [-3.48, 7.8, 8.39], [3.48, 5.12, 9.95], [-1.74, 10.82, 10.66], [-3.48, 7.31, 10.67], [-3.47, 9.49, 11.42], [3.48, 6.83, 12.93], [5.21, 5.5, 13.69], [-3.48, 9.01, 13.69], [3.48, 4.16, 14.44], [-3.48, 8.54, 15.95], [-1.74, 7.21, 16.71], [3.48, 3.69, 16.71], [3.48, 5.88, 17.46], [-3.48, 10.26, 18.98], [-1.74, 8.93, 19.73], [3.48, 5.41, 19.73], [-3.48, 7.6, 20.49], [3.48, 4.94, 22.0], [-1.74, 10.65, 22.75], [-3.48, 7.13, 22.75], [-3.48, 9.31, 23.51], [3.5, 6.62, 24.99], [5.24, 5.28, 25.68], [-3.48, 8.91, 25.79], [3.49, 4.03, 26.5], [-3.49, 8.42, 28.06], [-1.71, 7.01, 28.56], [-4.02, 9.84, 29.93], [3.49, 5.33, 29.32], [-0.0, 3.45, 6.94], [1.74, 2.14, 7.73], [0.0, 5.55, 7.74], [0.0, 0.76, 8.39], [0.0, 5.12, 9.95], [1.74, 3.78, 10.66], [0.0, 0.27, 10.67], [0.0, 2.45, 11.42], [0.0, 6.83, 12.93], [1.74, 5.5, 13.69], [0.0, 1.98, 13.69], [0.0, 4.16, 14.44], [0.0, 1.5, 15.95], [-5.21, 7.21, 16.71], [0.0, 3.69, 16.71], [0.0, 5.88, 17.46], [0.0, 3.22, 18.98], [1.74, 1.89, 19.73], [0.0, 5.41, 19.73], [0.0, 0.56, 20.49], [0.0, 4.94, 22.0], [1.74, 3.61, 22.75], [0.0, 0.09, 22.75], [0.0, 2.28, 23.51], [0.01, 6.64, 25.0], [1.76, 5.29, 25.68], [0.02, 1.78, 25.78], [0.01, 3.97, 26.46], [0.01, 1.27, 28.05], [-5.16, 6.88, 28.56], [-0.06, 3.46, 28.88], [-0.07, 5.66, 29.37], [-0.0, 10.49, 6.94], [1.74, 9.18, 7.73], [0.0, 12.59, 7.74], [0.0, 7.8, 8.39], [0.0, 12.16, 9.95], [1.74, 10.82, 10.66], [0.0, 7.31, 10.67], [0.0, 9.49, 11.42], [0.0, 13.87, 12.93], [-5.21, 5.5, 13.69], [0.0, 9.01, 13.69], [0.0, 11.2, 14.44], [0.0, 8.54, 15.95], [1.74, 7.21, 16.71], [0.0, 10.73, 16.71], [0.0, 12.92, 17.46], [0.0, 10.26, 18.98], [1.74, 8.93, 19.73], [0.0, 12.45, 19.73], [0.0, 7.6, 20.49], [0.0, 11.98, 22.0], [1.74, 10.65, 22.75], [0.0, 7.13, 22.75], [0.0, 9.31, 23.51], [0.03, 13.68, 25.01], [-5.19, 5.29, 25.75], [0.06, 8.82, 25.77], [0.02, 11.01, 26.49], [0.12, 8.33, 28.02], [1.81, 6.88, 28.71], [0.19, 10.41, 28.91], [0.17, 12.57, 29.39], [3.48, 10.49, 6.94], [-1.74, 2.14, 7.73], [-3.47, 5.55, 7.74], [3.48, 7.8, 8.39], [-3.47, 5.12, 9.95], [-1.74, 3.78, 10.66], [3.48, 7.31, 10.67], [3.48, 9.49, 11.42], [-3.48, 6.83, 12.93], [-1.74, 5.5, 13.69], [3.48, 9.01, 13.69], [-3.48, 4.16, 14.44], [3.48, 8.54, 15.95], [5.21, 7.21, 16.71], [-3.48, 3.69, 16.71], [-3.48, 5.88, 17.46], [3.48, 10.26, 18.98], [-1.74, 1.89, 19.73], [-3.48, 5.41, 19.73], [3.48, 7.6, 20.49], [-3.48, 4.94, 22.0], [-1.74, 3.61, 22.75], [3.48, 7.13, 22.75], [3.48, 9.31, 23.51], [-3.47, 6.67, 25.03], [-1.72, 5.29, 25.7], [3.52, 8.77, 25.77], [-3.43, 3.93, 26.46], [3.61, 8.21, 28.05], [5.29, 6.74, 28.65], [-3.11, 3.36, 28.78], [-3.38, 5.54, 29.11], [1.5, 5.45, 40.92], [1.97, 7.61, 41.14], [-4.25, 9.7, 40.79], [-0.72, 6.18, 39.21], [1.28, 5.44, 38.98], [0.58, 3.36, 39.04], [-0.05, 8.26, 37.31], [-0.78, 6.11, 37.15], [1.35, 5.47, 36.96], [2.01, 7.56, 35.45], [-0.07, 8.32, 35.24], [3.44, 4.78, 35.1], [1.37, 5.48, 33.58], [2.03, 7.65, 33.44], [-4.19, 9.69, 33.11], [-0.59, 6.11, 31.68], [1.4, 5.54, 31.61], [0.65, 3.03, 31.35], [-1.28, 11.08, 40.92], [-0.81, 13.24, 41.14], [-0.08, 8.29, 40.79], [3.45, 4.78, 39.21], [-1.5, 11.08, 38.98], [-2.2, 8.99, 39.04], [4.12, 6.86, 37.31], [3.4, 4.7, 37.15], [-1.44, 11.1, 36.96], [-0.76, 13.16, 35.43], [4.11, 6.9, 35.27], [0.61, 10.45, 35.1], [-1.4, 11.11, 33.5], [-0.77, 13.31, 33.42], [-0.01, 8.42, 33.13], [3.46, 4.93, 31.67], [-1.44, 11.29, 31.5], [-2.21, 8.55, 31.38], [0.11, 1.23, 40.92], [0.58, 3.39, 41.14], [1.31, 12.51, 40.79], [4.84, 9.0, 39.21], [-0.11, 1.22, 38.98], [-0.81, 13.21, 39.04], [-1.44, 4.04, 37.31], [4.79, 8.93, 37.15], [-0.05, 1.25, 36.96], [0.63, 3.37, 35.43], [-1.46, 4.09, 35.23], [-4.91, 7.61, 35.08], [-0.11, 1.26, 33.34], [0.67, 3.43, 33.36], [1.38, 12.46, 33.16], [-2.22, 2.1, 31.44], [-0.13, 1.24, 31.22], [-0.74, 13.37, 31.43], [-2.67, 6.86, 40.92], [-2.2, 9.02, 41.14], [-1.47, 4.07, 40.79], [-4.89, 7.59, 39.21], [-2.89, 6.85, 38.98], [-3.59, 4.76, 39.04], [-4.22, 9.67, 37.31], [-4.95, 7.52, 37.15], [-2.83, 6.88, 36.96], [-2.16, 8.99, 35.41], [-4.25, 9.7, 35.22], [-0.75, 6.21, 35.09], [-2.9, 6.93, 33.46], [-2.09, 9.1, 33.31], [-1.45, 3.97, 33.12], [-4.98, 7.57, 31.49], [-2.9, 6.69, 31.48], [-3.47, 4.64, 31.3], [2.89, 9.68, 40.92], [-3.59, 4.8, 41.14], [4.09, 6.88, 40.79], [0.67, 10.41, 39.21], [2.67, 9.67, 38.98], [1.97, 7.58, 39.04], [1.34, 12.49, 37.31], [0.61, 10.34, 37.15], [2.74, 9.7, 36.96], [-3.53, 4.75, 35.42], [-5.62, 5.48, 35.25], [-2.13, 2.01, 35.1], [2.71, 9.69, 33.34], [-3.53, 4.82, 33.36], [4.11, 7.09, 33.2], [0.54, 10.48, 31.51], [2.62, 9.63, 31.27], [2.03, 7.65, 31.43]], "largest_force_eV_per_A": 0.077}, "notes_on_the_results": {"warnings": ["The joined cell has rearranged, moving an atom of Pt in PtS by 1.4 Å, and another search could end elsewhere."]}, "run_times": ["structure search with the learned potential PET-MAD and D3 (218 atoms): 428 s on 16 vCPUs (Intel Xeon).", "r²SCAN+rVV10 potentials and edges of a bulk crystal in our DFT code (4 atoms): 8 s on 16 vCPUs (Intel Xeon).", "HSE06 band edges of a bulk crystal in our DFT code (4 atoms): 8 s on 16 vCPUs (Intel Xeon).", "r²SCAN+rVV10 relaxation of a slab in our DFT code, 3 runs (90 to 218 atoms): 105 to 2,036 s each on 16 vCPUs (AMD EPYC).", "r²SCAN+rVV10 single point of a slab in our DFT code (218 atoms): 524 s on 60 vCPUs (Intel Xeon).", "r²SCAN+rVV10 single point of a slab in our DFT code, 2 runs (90 to 128 atoms): 175 to 188 s each on 16 vCPUs (AMD EPYC)."]}